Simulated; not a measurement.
{"material": "Pca2₁ CoAsS(120) on P6₃/mmc AgCoO₂(10-10)", "family": "junctions of semiconductors and insulators", "design": {"substrate": "AgCoO2", "film": "CoAsS", "fit": 1}, "method": "One abrupt interface between two stoichiometric slabs in vacuum, at 0 K, with the film strained to the substrate. Indices are on the axes of each space group's standard setting. Each crystal was relaxed beforehand in r²SCAN+rVV10 in VASP. The learned potential PET-MAD ranked its faces and endings, and with D3 chose the arrangement, and but for magnetic metals and some other magnets set the film's thinning and inner displacements and each slab's far face, which DFT holds as they are. r²SCAN+rVV10 in our DFT code (PAW, 480 eV, dipole correction) relaxed up to 6 Å on each side of the interface, and the same atoms of each slab alone, for up to three pairs of endings. The values are those of the pair with the highest work of separation less the cost of its two cuts, which is the potential's less what the bare slabs gain in DFT. Band edges are those of the unstrained bulk crystals in HSE06, plus any spin–orbit shift from r²SCAN in VASP, lined up by the atoms' potentials in each slab's middle, and followed to the interface along any field there.", "check_against_measurements": {"summary": "The valence offsets were compared with published measurements on 103 pairs, whatever face was measured, and the conduction offsets on 40, many of them derived from measured gaps. They were 0.91 and 0.93 eV off (root mean square). Half of the valence offsets were within 0.38 eV, but 19 missed by over 1 eV, and the worst by 3.9 eV. Sorted afterwards, those with a face that is said to be made neutral by a partly filled plane, or with a warning of a field, did no better than predicting no change, and those with a gap of over 6 eV were about 1.2 eV off. The work and the dipole are unchecked. About a fifth of the library was added after this comparison: most of its magnets, ordered alloys and semimetals, every crystal of over 24 atoms, and those with Pr, Nd or a noble gas.", "properties": {"valence offset": {"bar": "missed, with a mean error in a change of 0.92 eV, against a bar of 0.35 and 1.76 for predicting no change", "least_change_taken_as_resolved": "0.95 eV"}, "conduction offset": {"bar": "missed, with a mean error in a change of 0.70 eV, against a bar of 0.35 and 1.42 for predicting no change", "least_change_taken_as_resolved": "0.95 eV"}}}, "warnings": ["Nothing tests how far the two crystals would react in time, or whether this interface could be grown. Other faces, endings or oxygen contents can give very different values."], "caution": "Some of these results are doubtful; see the notes after them.", "substrate": {"formula": "AgCoO2", "space_group": "P6_3/mmc", "lattice_lengths_A": [2.853, 2.853, 12.242], "face": "(10-10)", "cells_in_the_ending": 1, "outer_planes_before_relaxing": "AgO₂, Co₂ at 0.8 Å, AgO₂ at 1.6 Å, AgO₂ at 2.5 Å", "on_the_relaxed_bare_face": "each element's outermost atom lies at a depth of 0.0 Å for Ag, 0.1 Å for O and 0.9 Å for Co", "hse06_gap_eV": 2.8, "r2scan_rvv10_gap_without_spin_orbit_coupling_eV": 1.12, "spin_orbit_coupling_included": true, "bare_ionisation_energy_eV": 6.59, "bare_electron_affinity_eV": 3.8}, "film": {"formula": "CoAsS", "space_group": "Pca2_1", "lattice_lengths_A": [5.544, 5.55, 5.539], "face": "(120)", "cells_in_the_ending": 1, "outer_planes_before_relaxing": "CoS, As₂S at 0.6 Å, Co₂ at 1.5 Å, As₂S₂ at 2.5 Å (the cut goes through a plane of CoAs₂S₂, and leaves it partly filled, with CoS)", "on_the_relaxed_bare_face": "each element's outermost atom lies at a depth of 0.0 Å for S, 0.4 Å for Co and 0.5 Å for As", "note": "The lattice lengths are the unstrained crystal's, and the bare levels the strained film's.", "hse06_gap_eV": 1.78, "r2scan_rvv10_gap_without_spin_orbit_coupling_eV": 1.12, "spin_orbit_coupling_included": true, "bare_ionisation_energy_eV": 5.76, "bare_electron_affinity_eV": 3.98}, "fit": "1 cell of CoAsS(120) on 2 of AgCoO₂(10-10), with [001] along [1-210], in 69.9 Å² and 252 atoms; the film is strained by +3.0% and −1.3% in the plane and −0.1% along its normal", "values": {"valence_offset_eV": 0.49, "conduction_offset_eV": -0.52, "work_of_separation_J_per_m2": 1.26, "shortest_distance_across_A": 1.75, "interface_dipole_eV": -0.34, "alignment": "straddling (type I), with the lower conduction edge in CoAsS and the higher valence edge in CoAsS"}, "standard_errors": {}, "definitions": {"valence_offset_eV": "The film's valence edge less the substrate's.", "conduction_offset_eV": "The film's conduction edge less the substrate's.", "work_of_separation_J_per_m2": "The energy to part the interface into two relaxed slabs, with the film still strained.", "shortest_distance_across_A": "The shortest distance between an atom of the substrate and one of the film.", "interface_dipole_eV": "How far joining raises the film's levels against the substrate's, from where a common vacuum level puts them."}, "search": ["the learned potential PET-MAD, with D3's dispersion, relaxed 32 placings, and has a work of separation of 1.22 J/m² for this one", "AgCoO₂ ends, before relaxing and in one cell of its face, in AgO₂, Co₂ at 0.8 Å, AgO₂ at 1.6 Å, AgO₂ at 2.5 Å", "CoAsS ends, before relaxing and in one cell of its face, in CoS, As₂S at 0.6 Å, Co₂ at 1.5 Å, As₂S₂ at 2.5 Å (the cut goes through a plane of CoAs₂S₂, and leaves it partly filled, with CoS)"], "other_endings": [], "bonding": "shortest distance across 1.75 Å (As–O, the film's atom first); contacts within 1.17 times their covalent radii and 0.7 Å of both atoms' shortest: As–O 1.4 per nm² at 1.75 Å, Co–O 2.9 per nm² at 1.90–2.13 Å, S–Co 1.4 per nm² at 2.26 Å, As–Ag 1.4 per nm² at 2.33 Å, As–Co 1.4 per nm² at 2.42 Å, S–Ag 2.9 per nm² at 2.59–2.67 Å, Co–Ag 2.9 per nm² at 2.64–2.96 Å", "structure": {"cell_A": [[5.706, 0.0, 0.0], [0.0, 12.242, 0.0], [0.0, 0.0, 60.48]], "symbols": "Ag O O Co Co Ag O O Ag O O Co Co Ag O O Ag O O Co Co Ag O O Ag O O Co Co Ag O O Ag O O Co Co Ag O O Ag O O Co Co Ag O O Ag O O Co Co Ag O O Ag O O Co Co Ag O O Ag O O Co Co Ag O O Ag O O Co Co Ag O O Ag O O Co Co Ag O O Ag O O Co Co Ag O O Ag O O Co Co Ag O O Ag O O Co Co Ag O O Ag O O Co Co Ag O O Ag O O Co Co Ag O O Ag O O Co Co Ag O O Ag O O Co Co Ag O O S Co As As S Co Co S As S As Co Co As S As S Co Co S As S As Co Co As S As S Co Co S As S As Co Co As S As S Co Co S As S As Co Co As S As S Co Co S As S As Co Co As S As S Co Co S As S As Co Co As S As S Co Co S As S As Co Co As S As S Co Co S As S As Co Co As S As S Co Co S As As Co S", "substrate_atoms": 144, "positions_from_the_learned_potential_A": [[1.43, 3.07, 7.89], [1.42, 0.99, 7.98], [1.43, 5.14, 7.98], [5.7, 0.13, 8.77], [0.0, 6.0, 8.77], [1.43, 9.18, 9.48], [1.42, 11.29, 9.52], [1.43, 7.08, 9.52], [0.0, 3.06, 10.36], [5.71, 0.92, 10.42], [0.0, 5.2, 10.42], [1.42, 12.21, 11.21], [1.43, 6.15, 11.21], [0.0, 9.18, 11.99], [0.0, 11.28, 12.03], [0.0, 7.09, 12.03], [1.43, 3.06, 12.83], [1.43, 0.94, 12.84], [1.43, 5.18, 12.84], [0.0, 0.0, 13.67], [0.0, 6.12, 13.67], [1.43, 9.18, 14.49], [1.43, 11.28, 14.49], [1.43, 7.08, 14.49], [0.0, 3.06, 15.31], [0.0, 0.96, 15.31], [0.0, 5.16, 15.31], [1.43, 0.0, 16.14], [1.43, 6.12, 16.14], [2.85, 9.18, 16.96], [2.85, 11.28, 16.96], [2.85, 7.08, 16.96], [1.43, 3.06, 17.79], [1.43, 0.96, 17.79], [1.43, 5.16, 17.79], [0.0, 0.0, 18.61], [0.0, 6.12, 18.61], [1.43, 9.18, 19.43], [1.43, 11.28, 19.43], [1.43, 7.08, 19.43], [0.0, 3.06, 20.26], [0.0, 0.96, 20.26], [0.0, 5.16, 20.26], [1.43, 0.0, 21.08], [1.43, 6.12, 21.08], [2.85, 9.18, 21.9], [2.85, 11.28, 21.9], [2.85, 7.08, 21.9], [1.43, 3.06, 22.73], [1.43, 0.96, 22.73], [1.43, 5.16, 22.73], [0.0, 0.0, 23.55], [0.0, 6.12, 23.55], [1.43, 9.19, 24.43], [1.43, 11.28, 24.38], [1.43, 7.09, 24.36], [5.7, 3.06, 25.15], [5.68, 0.93, 25.18], [0.03, 5.2, 25.19], [1.39, 0.01, 26.03], [1.46, 6.16, 26.0], [2.86, 9.21, 27.05], [2.8, 11.34, 26.91], [2.91, 7.09, 26.84], [1.39, 3.1, 27.51], [1.33, 1.04, 27.58], [1.52, 5.17, 27.56], [5.6, 0.22, 28.57], [0.09, 5.95, 28.51], [1.54, 9.96, 29.91], [1.43, 11.98, 29.62], [1.49, 6.95, 29.17], [4.28, 3.07, 7.89], [4.28, 0.99, 7.98], [4.28, 5.14, 7.98], [2.85, 0.13, 8.77], [2.86, 6.0, 8.77], [4.28, 9.18, 9.48], [4.28, 11.29, 9.52], [4.28, 7.08, 9.52], [2.85, 3.06, 10.36], [2.85, 0.92, 10.42], [2.86, 5.2, 10.42], [4.28, 12.21, 11.21], [4.28, 6.15, 11.21], [2.85, 9.18, 11.99], [2.85, 11.28, 12.03], [2.86, 7.09, 12.03], [4.28, 3.06, 12.83], [4.28, 0.94, 12.84], [4.28, 5.18, 12.84], [2.85, 0.0, 13.67], [2.85, 6.12, 13.67], [4.28, 9.18, 14.49], [4.28, 11.28, 14.49], [4.28, 7.08, 14.49], [2.85, 3.06, 15.31], [2.85, 0.96, 15.31], [2.85, 5.16, 15.31], [4.28, 0.0, 16.14], [4.28, 6.12, 16.14], [5.71, 9.18, 16.96], [5.71, 11.28, 16.96], [5.71, 7.08, 16.96], [4.28, 3.06, 17.79], [4.28, 0.96, 17.79], [4.28, 5.16, 17.79], [2.85, 0.0, 18.61], [2.85, 6.12, 18.61], [4.28, 9.18, 19.43], [4.28, 11.28, 19.43], [4.28, 7.08, 19.43], [2.85, 3.06, 20.26], [2.85, 0.96, 20.26], [2.85, 5.16, 20.26], [4.28, 0.0, 21.08], [4.28, 6.12, 21.08], [5.71, 9.18, 21.9], [5.71, 11.28, 21.9], [5.71, 7.08, 21.9], [4.28, 3.06, 22.73], [4.28, 0.96, 22.73], [4.28, 5.16, 22.73], [2.85, 0.0, 23.55], [2.85, 6.12, 23.55], [4.28, 9.18, 24.44], [4.28, 11.28, 24.37], [4.29, 7.08, 24.37], [2.85, 3.06, 25.15], [2.84, 0.94, 25.19], [2.88, 5.19, 25.19], [4.26, 12.23, 26.02], [4.31, 6.14, 26.01], [0.02, 9.21, 27.03], [5.7, 11.32, 26.93], [0.02, 7.09, 26.86], [4.26, 3.08, 27.57], [4.23, 0.99, 27.57], [4.34, 5.14, 27.62], [2.8, 0.18, 28.47], [2.97, 6.06, 28.47], [4.35, 9.35, 29.58], [4.18, 11.48, 29.33], [4.36, 6.83, 29.47], [5.29, 3.17, 52.59], [1.6, 2.52, 52.15], [3.68, 1.55, 51.86], [3.68, 11.26, 52.06], [2.47, 4.49, 51.93], [4.48, 4.68, 51.08], [1.79, 11.11, 50.83], [5.25, 11.26, 50.3], [0.98, 5.16, 50.27], [5.31, 8.13, 50.15], [0.96, 2.04, 50.07], [1.64, 7.36, 49.78], [4.53, 1.14, 49.71], [3.84, 6.44, 49.64], [2.4, 0.34, 49.44], [3.83, 3.32, 49.4], [2.43, 9.44, 49.57], [4.56, 9.72, 48.71], [1.68, 3.64, 48.51], [5.25, 3.93, 47.71], [1.03, 10.02, 47.77], [5.24, 0.8, 47.63], [1.0, 6.93, 47.65], [1.7, 12.24, 47.38], [4.54, 6.01, 47.33], [3.88, 11.28, 47.08], [2.39, 5.21, 47.07], [3.87, 8.22, 47.03], [2.38, 2.12, 46.98], [4.55, 2.39, 46.19], [1.69, 8.53, 46.07], [5.23, 8.8, 45.25], [1.01, 2.69, 45.25], [5.23, 5.71, 45.19], [1.01, 11.84, 45.18], [1.69, 4.9, 44.92], [4.54, 10.91, 44.85], [3.87, 3.96, 44.59], [2.38, 10.1, 44.59], [3.86, 0.88, 44.53], [2.38, 7.01, 44.53], [4.55, 7.28, 43.71], [1.69, 1.18, 43.59], [5.23, 1.45, 42.77], [1.01, 7.58, 42.77], [5.23, 10.61, 42.71], [1.01, 4.49, 42.7], [1.69, 9.79, 42.44], [4.54, 3.56, 42.37], [3.87, 8.86, 42.11], [2.38, 2.75, 42.11], [3.86, 5.77, 42.05], [2.38, 11.9, 42.05], [4.55, 12.18, 41.23], [1.69, 6.07, 41.11], [5.23, 6.35, 40.29], [1.01, 0.24, 40.29], [5.23, 3.26, 40.23], [1.01, 9.39, 40.22], [1.69, 2.44, 39.96], [4.54, 8.46, 39.89], [3.87, 1.51, 39.63], [2.38, 7.65, 39.63], [3.86, 10.67, 39.57], [2.38, 4.55, 39.57], [4.55, 4.83, 38.75], [1.69, 10.97, 38.63], [5.23, 11.24, 37.81], [1.01, 5.13, 37.81], [5.23, 8.15, 37.75], [1.01, 2.04, 37.74], [1.69, 7.34, 37.48], [4.54, 1.11, 37.41], [3.87, 6.41, 37.15], [2.38, 0.3, 37.15], [3.86, 3.32, 37.09], [2.38, 9.45, 37.09], [4.55, 9.72, 36.27], [1.69, 3.62, 36.15], [5.23, 3.89, 35.32], [1.01, 10.03, 35.33], [5.24, 0.82, 35.27], [1.02, 6.94, 35.27], [1.68, 0.01, 35.01], [4.55, 6.01, 34.94], [3.86, 11.33, 34.71], [2.38, 5.19, 34.67], [3.87, 8.2, 34.64], [2.39, 2.1, 34.59], [4.53, 2.37, 33.77], [1.72, 8.52, 33.69], [5.25, 8.8, 32.86], [1.01, 2.66, 32.85], [5.24, 5.73, 32.81], [0.97, 11.8, 32.76], [1.66, 4.92, 32.53], [4.51, 10.88, 32.58], [3.82, 3.99, 32.25], [2.49, 10.13, 32.35], [3.83, 0.77, 32.03], [2.47, 7.01, 32.11], [4.65, 7.28, 31.32], [1.61, 1.14, 31.16], [5.31, 1.52, 30.36], [1.0, 7.81, 30.61], [0.74, 4.43, 30.4], [4.46, 3.43, 30.17], [2.42, 2.78, 29.84]], "relaxed_positions_A": [[1.43, 3.07, 7.89], [1.42, 0.99, 7.98], [1.43, 5.14, 7.98], [5.7, 0.13, 8.77], [0.0, 6.0, 8.77], [1.43, 9.18, 9.48], [1.42, 11.29, 9.52], [1.43, 7.08, 9.52], [0.0, 3.06, 10.36], [5.71, 0.92, 10.42], [0.0, 5.2, 10.42], [1.42, 12.21, 11.21], [1.43, 6.15, 11.21], [0.0, 9.18, 11.99], [0.0, 11.28, 12.03], [0.0, 7.09, 12.03], [1.43, 3.06, 12.83], [1.43, 0.94, 12.84], [1.43, 5.18, 12.84], [0.0, 0.0, 13.67], [0.0, 6.12, 13.67], [1.43, 9.18, 14.49], [1.43, 11.28, 14.49], [1.43, 7.08, 14.49], [0.0, 3.06, 15.31], [0.0, 0.96, 15.31], [0.0, 5.16, 15.31], [1.43, 0.0, 16.14], [1.43, 6.12, 16.14], [2.85, 9.18, 16.96], [2.85, 11.28, 16.96], [2.85, 7.08, 16.96], [1.43, 3.06, 17.79], [1.43, 0.96, 17.79], [1.43, 5.16, 17.79], [0.0, 0.0, 18.61], [0.0, 6.12, 18.61], [1.43, 9.18, 19.43], [1.43, 11.28, 19.43], [1.43, 7.08, 19.43], [0.0, 3.06, 20.26], [0.0, 0.96, 20.26], [0.0, 5.16, 20.26], [1.43, 0.0, 21.08], [1.43, 6.12, 21.08], [2.85, 9.18, 21.9], [2.85, 11.28, 21.9], [2.85, 7.08, 21.9], [1.43, 3.06, 22.73], [1.43, 0.96, 22.73], [1.43, 5.16, 22.73], [0.0, 0.0, 23.55], [0.0, 6.12, 23.55], [1.43, 9.19, 24.46], [1.42, 11.28, 24.39], [1.43, 7.1, 24.35], [5.7, 3.07, 25.13], [5.67, 0.94, 25.18], [0.03, 5.2, 25.19], [1.38, 0.01, 26.03], [1.46, 6.17, 26.01], [2.87, 9.22, 27.15], [2.79, 11.36, 26.93], [2.92, 7.09, 26.88], [1.41, 3.12, 27.48], [1.33, 1.07, 27.56], [1.55, 5.18, 27.55], [5.59, 0.28, 28.56], [0.13, 5.89, 28.54], [1.54, 9.98, 29.86], [1.42, 11.99, 29.59], [1.5, 6.96, 29.14], [4.28, 3.07, 7.89], [4.28, 0.99, 7.98], [4.28, 5.14, 7.98], [2.85, 0.13, 8.77], [2.86, 6.0, 8.77], [4.28, 9.18, 9.48], [4.28, 11.29, 9.52], [4.28, 7.08, 9.52], [2.85, 3.06, 10.36], [2.85, 0.92, 10.42], [2.86, 5.2, 10.42], [4.28, 12.21, 11.21], [4.28, 6.15, 11.21], [2.85, 9.18, 11.99], [2.85, 11.28, 12.03], [2.86, 7.09, 12.03], [4.28, 3.06, 12.83], [4.28, 0.94, 12.84], [4.28, 5.18, 12.84], [2.85, 0.0, 13.67], [2.85, 6.12, 13.67], [4.28, 9.18, 14.49], [4.28, 11.28, 14.49], [4.28, 7.08, 14.49], [2.85, 3.06, 15.31], [2.85, 0.96, 15.31], [2.85, 5.16, 15.31], [4.28, 0.0, 16.14], [4.28, 6.12, 16.14], [5.71, 9.18, 16.96], [5.71, 11.28, 16.96], [5.71, 7.08, 16.96], [4.28, 3.06, 17.79], [4.28, 0.96, 17.79], [4.28, 5.16, 17.79], [2.85, 0.0, 18.61], [2.85, 6.12, 18.61], [4.28, 9.18, 19.43], [4.28, 11.28, 19.43], [4.28, 7.08, 19.43], [2.85, 3.06, 20.26], [2.85, 0.96, 20.26], [2.85, 5.16, 20.26], [4.28, 0.0, 21.08], [4.28, 6.12, 21.08], [5.71, 9.18, 21.9], [5.71, 11.28, 21.9], [5.71, 7.08, 21.9], [4.28, 3.06, 22.73], [4.28, 0.96, 22.73], [4.28, 5.16, 22.73], [2.85, 0.0, 23.55], [2.85, 6.12, 23.55], [4.28, 9.18, 24.46], [4.27, 11.27, 24.38], [4.28, 7.09, 24.37], [2.86, 3.07, 25.13], [2.83, 0.95, 25.18], [2.88, 5.19, 25.19], [4.25, 12.24, 26.02], [4.32, 6.14, 26.02], [0.01, 9.21, 27.09], [5.69, 11.34, 26.95], [0.01, 7.09, 26.88], [4.29, 3.08, 27.54], [4.22, 1.03, 27.55], [4.36, 5.12, 27.62], [2.78, 0.22, 28.45], [3.01, 6.06, 28.47], [4.36, 9.55, 29.92], [4.16, 11.58, 29.32], [4.35, 6.5, 29.62], [5.27, 3.16, 52.59], [1.58, 2.52, 52.16], [3.66, 1.55, 51.87], [3.66, 11.26, 52.07], [2.44, 4.48, 51.94], [4.46, 4.67, 51.09], [1.76, 11.11, 50.83], [5.23, 11.25, 50.31], [0.96, 5.16, 50.28], [5.29, 8.13, 50.15], [0.94, 2.04, 50.07], [1.62, 7.35, 49.79], [4.5, 1.14, 49.72], [3.82, 6.43, 49.65], [2.38, 0.33, 49.45], [3.81, 3.32, 49.41], [2.41, 9.43, 49.57], [4.54, 9.71, 48.71], [1.66, 3.64, 48.52], [5.23, 3.92, 47.71], [1.01, 10.02, 47.77], [5.22, 0.8, 47.64], [0.98, 6.93, 47.65], [1.68, 12.24, 47.38], [4.52, 6.01, 47.34], [3.86, 11.28, 47.08], [2.37, 5.2, 47.07], [3.85, 8.21, 47.04], [2.36, 2.11, 46.99], [4.53, 2.38, 46.19], [1.67, 8.52, 46.07], [5.21, 8.8, 45.25], [0.99, 2.69, 45.25], [5.21, 5.71, 45.19], [0.99, 11.84, 45.19], [1.67, 4.89, 44.93], [4.52, 10.91, 44.86], [3.85, 3.96, 44.6], [2.36, 10.1, 44.59], [3.84, 0.87, 44.53], [2.36, 7.0, 44.53], [4.53, 7.28, 43.71], [1.67, 1.18, 43.59], [5.21, 1.45, 42.77], [0.99, 7.58, 42.77], [5.21, 10.6, 42.71], [0.99, 4.49, 42.71], [1.67, 9.79, 42.45], [4.52, 3.56, 42.38], [3.85, 8.85, 42.12], [2.36, 2.75, 42.11], [3.84, 5.77, 42.05], [2.36, 11.9, 42.05], [4.53, 12.17, 41.23], [1.67, 6.07, 41.11], [5.21, 6.34, 40.29], [0.99, 0.23, 40.29], [5.21, 3.25, 40.23], [0.99, 9.38, 40.23], [1.67, 2.44, 39.97], [4.52, 8.45, 39.9], [3.85, 1.51, 39.64], [2.36, 7.64, 39.63], [3.84, 10.66, 39.57], [2.36, 4.55, 39.57], [4.53, 4.82, 38.75], [1.67, 10.96, 38.63], [5.21, 11.24, 37.82], [0.99, 5.13, 37.81], [5.21, 8.15, 37.75], [0.99, 2.04, 37.75], [1.67, 7.34, 37.49], [4.52, 1.11, 37.42], [3.85, 6.4, 37.16], [2.36, 0.29, 37.15], [3.84, 3.32, 37.09], [2.36, 9.44, 37.09], [4.53, 9.72, 36.27], [1.67, 3.62, 36.15], [5.21, 3.89, 35.33], [0.99, 10.03, 35.34], [5.21, 0.81, 35.26], [1.0, 6.94, 35.27], [1.66, 0.0, 35.0], [4.53, 6.0, 34.94], [3.83, 11.31, 34.71], [2.35, 5.19, 34.67], [3.85, 8.2, 34.64], [2.37, 2.1, 34.59], [4.52, 2.37, 33.76], [1.7, 8.52, 33.71], [5.23, 8.81, 32.88], [1.0, 2.67, 32.85], [5.23, 5.74, 32.79], [0.96, 11.81, 32.75], [1.66, 4.91, 32.52], [4.5, 10.88, 32.56], [3.83, 3.99, 32.24], [2.47, 10.12, 32.35], [3.82, 0.79, 32.03], [2.46, 7.02, 32.12], [4.66, 7.35, 31.3], [1.61, 1.16, 31.17], [5.3, 1.57, 30.38], [1.03, 7.83, 30.58], [0.81, 4.43, 30.35], [4.48, 3.5, 30.14], [2.43, 2.78, 29.84]], "largest_force_eV_per_A": 0.105}, "notes_on_the_results": {"warnings": ["Alone, the slab of CoAsS has states deep in its gap, as a face that isn't fully reconstructed does. Its bare levels, the dipole and the work may therefore be far from a real surface's, and so may the line-up where the crystals hardly bond.", "The joined cell has next to no gap in r²SCAN, so the offsets depend on how the states there are filled.", "The crystals have begun to react or mix, and the values include that. These atoms have lost at least half of their shortest bonds to their own crystal, and are bonded to the other: 1 Ag of AgCoO₂ (from O to As) and 1 Ag of AgCoO₂ (from O to Co)."]}, "run_times": ["structure search with the learned potential PET-MAD and D3 (252 atoms): 755 s on 16 vCPUs (AMD EPYC).", "r²SCAN+rVV10 potentials and edges of a bulk crystal in our DFT code, 2 runs (8 to 12 atoms): 4 to 11 s each on 16 vCPUs (AMD EPYC, Intel Xeon).", "HSE06 band edges of a bulk crystal in our DFT code, 2 runs (8 to 12 atoms): 9 to 16 s each on 16 vCPUs (AMD EPYC).", "r²SCAN+rVV10 relaxation of a slab in our DFT code, 3 runs (108 to 252 atoms): 246 to 3,143 s each on 16 vCPUs (AMD EPYC, Intel Xeon).", "r²SCAN+rVV10 single point of a slab in our DFT code, 3 runs (108 to 252 atoms): 98 to 694 s each on 16 vCPUs (AMD EPYC)."]}